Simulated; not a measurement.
{"formula": "Fr3Hg2F9", "space_group": "P-3m1", "property": "band gap", "method": {"name": "HSE06, without phonons or spin–orbit coupling, but for the values that name the coupling", "program": "dft", "known_error": "We have no test on such magnets, and in our tests on 44 magnetic insulators of 3d metals HSE06 missed the measured gap by 0.7 eV on average."}, "notes": ["Whether the gap is direct is judged in the zone of the magnetic cell, which is twice as large as the crystal's primitive cell and folds its bands.", "That is with the moments along c, and is only an estimate, since a magnet's band edges may be other states in the two methods.", "The remaining notes are on the crystal's structure and ground state.", "Nearly all the compounds of Fr from which the hull is built are copies of like elements' compounds, so a missing competing phase is likelier than usual.", "r²SCAN can choose the wrong magnetic order, or give one to a crystal that really has none."], "caution": "The crystal's structure or ground state is in some doubt; see the notes after the results.", "values": {"band_gap_eV": 0.47, "gap_type": "direct", "least_direct_gap_eV": 0.47, "band_gap_with_spin_orbit_eV": 0.46, "sizes_of_the_largest_moments_within_atomic_spheres_μB": {"Hg": 0.27, "F": 0.23}}, "structure": {"cell": {"a": 6.481, "c": 8.183}, "sites": [["Fr", "1a", 0, 0, 0], ["Fr", "2d", "1/3", "2/3", 0.3649], ["Hg", "2d", "1/3", "2/3", 0.8504], ["F", "3e", 0.5, 0, 0], ["F", "6i", 0.1779, 0.8221, 0.7025]], "relaxed_in": "r²SCAN", "starting_structure": "a guess, made by putting other elements into another crystal's structure, with its cell estimated from like compounds, by learned potentials and a fit to DFT's volumes"}, "ground_state": {"method": "r²SCAN", "program": "dft", "energy_above_hull_meV_per_atom": 32, "band_gap_eV": 0.2, "band_gap_with_spin_orbit_eV": 0.19, "magnetic_order": "antiferromagnetic"}, "notes_on_the_results": {"notes": ["The gap with spin–orbit coupling is HSE06's, less the 0.01 eV that the coupling takes from the gap in r²SCAN on this structure.", "The coupling changes the ground state's gap by at most a third, and on average narrows its direct gaps by under a third of the least one, so the bands are taken not to be inverted by it.", "The remaining notes are on the crystal's structure and ground state.", "In its magnetic order, a distortion strains the crystal by up to 1.2% and shifts atoms by up to 0.02 Å, which is averaged out in the structure that is given.", "The ground state's band edges weren't searched for again with spin–orbit coupling, so its gap with that may be too wide."]}, "run_times": {"this_property": ["HSE06 single point with band energies, 2 runs (28 atoms, 8 k-points, spin-polarised): 57 s (bands at 2 k-points) and 2.0 min (bands at 5 k-points) on 32 vCPUs (Intel Xeon)."]}}